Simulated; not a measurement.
{"material": "F-43m ZnS(110) on Pna2₁ MgSiN₂(010)", "family": "junctions of semiconductors and insulators", "design": {"substrate": "MgSiN2", "film": "ZnS", "fit": 1}, "method": "One abrupt interface between two stoichiometric slabs in vacuum, at 0 K, with the film strained to the substrate. Indices are on the axes of each space group's standard setting. Each crystal was relaxed beforehand in r²SCAN+rVV10 in VASP. The learned potential PET-MAD ranked its faces and endings, and with D3 chose the arrangement, and but for magnetic metals and some other magnets set the film's thinning and inner displacements and each slab's far face, which DFT holds as they are. r²SCAN+rVV10 in our DFT code (PAW, 480 eV, dipole correction) relaxed up to 6 Å on each side of the interface, and the same atoms of each slab alone, for up to three pairs of endings. The values are those of the pair with the highest work of separation less the cost of its two cuts, which is the potential's less what the bare slabs gain in DFT. Band edges are those of the unstrained bulk crystals in HSE06, plus any spin–orbit shift from r²SCAN in VASP, lined up by the atoms' potentials in each slab's middle, and followed to the interface along any field there.", "check_against_measurements": {"summary": "The valence offsets were compared with published measurements on 103 pairs, whatever face was measured, and the conduction offsets on 40, many of them derived from measured gaps. They were 0.91 and 0.93 eV off (root mean square). Half of the valence offsets were within 0.38 eV, but 19 missed by over 1 eV, and the worst by 3.9 eV. Sorted afterwards, those with a face that is said to be made neutral by a partly filled plane, or with a warning of a field, did no better than predicting no change, and those with a gap of over 6 eV were about 1.2 eV off. The work and the dipole are unchecked. About a fifth of the library was added after this comparison: most of its magnets, ordered alloys and semimetals, every crystal of over 24 atoms, and those with Pr, Nd or a noble gas.", "properties": {"valence offset": {"bar": "missed, with a mean error in a change of 0.92 eV, against a bar of 0.35 and 1.76 for predicting no change", "least_change_taken_as_resolved": "0.95 eV"}, "conduction offset": {"bar": "missed, with a mean error in a change of 0.70 eV, against a bar of 0.35 and 1.42 for predicting no change", "least_change_taken_as_resolved": "0.95 eV"}}}, "known_limit": "Our DFT code often warns that a k-mesh, which is shifted off Γ, lacks the crystal's symmetry. For 107 bulk crystals with that warning, the HSE06 gaps were within 0.1 eV of VASP's. Its effect on the slabs is untested.", "warnings": ["Nothing tests how far the two crystals would react in time, or whether this interface could be grown. Other faces, endings or oxygen contents can give very different values."], "substrate": {"formula": "MgSiN2", "space_group": "Pna2_1", "lattice_lengths_A": [5.261, 6.445, 4.974], "face": "(010)", "cells_in_the_ending": 1, "outer_planes_before_relaxing": "MgSiN, N at 0.4 Å, MgSiN at 1.7 Å, N at 2.0 Å", "on_the_relaxed_bare_face": "each element's outermost atom lies at a depth of 0.0 Å for N, 0.2 Å for Mg and 0.5 Å for Si", "hse06_gap_eV": 5.59, "r2scan_rvv10_gap_without_spin_orbit_coupling_eV": 4.77, "spin_orbit_coupling_included": false, "bare_ionisation_energy_eV": 6.52, "bare_electron_affinity_eV": 0.94}, "film": {"formula": "ZnS", "space_group": "F-43m", "lattice_lengths_A": [5.37, 5.37, 5.37], "face": "(110)", "cells_in_the_ending": 1, "outer_planes_before_relaxing": "ZnS, ZnS at 1.9 Å", "on_the_relaxed_bare_face": "each element's outermost atom lies at a depth of 0.0 Å for S and 0.6 Å for Zn", "note": "The lattice lengths are the unstrained crystal's, and the bare levels the strained film's.", "hse06_gap_eV": 3.4, "r2scan_rvv10_gap_without_spin_orbit_coupling_eV": 2.7, "spin_orbit_coupling_included": true, "bare_ionisation_energy_eV": 6.78, "bare_electron_affinity_eV": 3.38}, "fit": "4 cells of ZnS(110) on 3 of MgSiN₂(010), with [001] along [100], in 78.5 Å² and 224 atoms; the film is strained by −1.8% and −2.0% in the plane and +1.6% along its normal", "values": {"valence_offset_eV": 0.46, "conduction_offset_eV": -1.73, "work_of_separation_J_per_m2": 0.86, "shortest_distance_across_A": 1.98, "interface_dipole_eV": 0.72, "alignment": "straddling (type I), with the lower conduction edge in ZnS and the higher valence edge in ZnS"}, "standard_errors": {"work_of_separation_J_per_m2": 0.06, "valence_offset_eV": 0.18, "conduction_offset_eV": 0.18, "interface_dipole_eV": 0.19, "shortest_distance_across_A": 0.01}, "definitions": {"valence_offset_eV": "The film's valence edge less the substrate's.", "conduction_offset_eV": "The film's conduction edge less the substrate's.", "work_of_separation_J_per_m2": "The energy to part the interface into two relaxed slabs, with the film still strained.", "shortest_distance_across_A": "The shortest distance between an atom of the substrate and one of the film.", "interface_dipole_eV": "How far joining raises the film's levels against the substrate's, from where a common vacuum level puts them.", "standard_errors": "Rough allowances for tied endings, a field in a slab, charge in r²SCAN's bands or a semimetal's gap on the k-mesh. They aren't statistical, and leave out the method's own error."}, "search": ["the learned potential PET-MAD, with D3's dispersion, relaxed 32 placings of 2 pairs of endings, and has a work of separation of 0.87 J/m² for this one", "MgSiN₂ ends, before relaxing and in one cell of its face, in MgSiN, N at 0.4 Å, MgSiN at 1.7 Å, N at 2.0 Å", "ZnS ends, before relaxing and in one cell of its face, in ZnS, ZnS at 1.9 Å"], "other_endings": ["in the same DFT with MgSiN₂ ending in another arrangement of the same planes, which ranks 0.06 J/m² behind: valence offset +0.82 eV, conduction offset −1.36 eV, dipole +1.11 eV and work of separation 0.98 J/m², with a bare ionisation energy of 6.50 eV for MgSiN₂ and Zn–N nearest across (its joined cell's furthest atom, of Zn, moved 0.74 Å)", "another pair of endings ties with the first, in this ranking or in the potential's alone, so its values could have come first"], "bonding": "shortest distance across 1.98 Å (Zn–N, the film's atom first); contacts within 1.17 times their covalent radii and 0.7 Å of both atoms' shortest: Zn–N 3.8 per nm² at 1.98–2.03 Å, S–Si 1.3 per nm² at 2.44 Å, S–Mg 2.5 per nm² at 2.60–2.62 Å, Zn–Mg 2.5 per nm² at 2.65–2.99 Å", "structure": {"cell_A": [[0.0, 5.261, 0.0], [-14.922, 0.0, 0.0], [0.0, 0.0, 50.4]], "symbols": "N Si Mg N N Mg Si N N Si Mg N N Mg Si N N Si Mg N N Mg Si N N Si Mg N N Mg Si N N Si Mg N N Mg Si N N Si Mg N N Mg Si N N Si Mg N N Mg Si N N Si Mg N N Mg Si N N Si Mg N N Mg Si N N Si Mg N N Mg Si N N Si Mg N N Mg Si N N Si Mg N N Mg Si N N Si Mg N N Mg Si N N Si Mg N N Mg Si N N Si Mg N N Mg Si N N Si Mg N N Mg Si N N Si Mg N N Mg Si N N Si Mg N N Mg Si N Zn S Zn S Zn S Zn S Zn S Zn S Zn S Zn S Zn S Zn S Zn S Zn S Zn S Zn S Zn S Zn S Zn S Zn S Zn S Zn S Zn S Zn S Zn S Zn S Zn S Zn S Zn S Zn S Zn S Zn S Zn S Zn S Zn S Zn S Zn S Zn S Zn S Zn S Zn S Zn S", "substrate_atoms": 144, "positions_from_the_learned_potential_A": [[-7.05, 2.1, 6.51], [-7.6, 0.65, 7.0], [-5.03, 2.17, 6.66], [-9.23, 0.27, 6.9], [-6.75, 4.99, 8.13], [-7.47, 3.12, 8.24], [-5.02, 4.89, 8.3], [-9.57, 3.2, 8.48], [-9.57, 0.57, 9.72], [-5.04, 2.27, 9.9], [-7.46, 0.45, 9.97], [-6.77, 2.39, 10.09], [-9.25, 2.89, 11.33], [-4.98, 4.82, 11.51], [-7.53, 3.0, 11.52], [-7.08, 4.69, 11.72], [-7.08, 2.06, 12.94], [-7.53, 0.37, 13.13], [-4.98, 2.19, 13.15], [-9.25, 0.26, 13.32], [-6.77, 5.0, 14.55], [-7.46, 3.07, 14.73], [-5.04, 4.89, 14.75], [-9.57, 3.2, 14.94], [-9.57, 0.57, 16.16], [-5.04, 2.26, 16.35], [-7.46, 0.44, 16.37], [-6.77, 2.37, 16.54], [-9.25, 2.89, 17.78], [-4.98, 4.82, 17.95], [-7.53, 3.0, 17.97], [-7.08, 4.69, 18.16], [-7.08, 2.06, 19.38], [-7.52, 0.38, 19.58], [-4.98, 2.19, 19.58], [-9.25, 0.27, 19.75], [-6.76, 5.03, 21.02], [-7.44, 3.09, 21.15], [-5.03, 4.91, 21.2], [-9.55, 3.21, 21.33], [-9.56, 0.59, 22.58], [-4.98, 2.3, 22.79], [-7.49, 0.49, 22.84], [-6.72, 2.39, 23.0], [-9.2, 2.99, 24.1], [-5.14, 4.82, 24.35], [-7.57, 3.17, 24.24], [-7.16, 4.74, 24.67], [-2.08, 2.1, 6.51], [-2.63, 0.65, 7.0], [-0.06, 2.17, 6.66], [-4.25, 0.27, 6.9], [-1.77, 4.99, 8.13], [-2.5, 3.12, 8.24], [-0.04, 4.89, 8.3], [-4.6, 3.2, 8.48], [-4.59, 0.57, 9.72], [-0.07, 2.27, 9.9], [-2.48, 0.45, 9.97], [-1.79, 2.39, 10.09], [-4.28, 2.89, 11.33], [-0.0, 4.82, 11.51], [-2.55, 3.0, 11.52], [-2.1, 4.69, 11.72], [-2.1, 2.06, 12.94], [-2.55, 0.37, 13.13], [-0.0, 2.19, 13.15], [-4.28, 0.26, 13.32], [-1.79, 5.0, 14.55], [-2.49, 3.07, 14.73], [-0.06, 4.89, 14.75], [-4.59, 3.2, 14.94], [-4.59, 0.57, 16.16], [-0.06, 2.26, 16.35], [-2.49, 0.44, 16.37], [-1.79, 2.37, 16.54], [-4.28, 2.89, 17.78], [-0.0, 4.82, 17.95], [-2.55, 3.0, 17.97], [-2.1, 4.69, 18.16], [-2.1, 2.06, 19.38], [-2.55, 0.37, 19.59], [-0.03, 2.18, 19.56], [-4.28, 0.27, 19.77], [-1.81, 5.02, 21.03], [-2.48, 3.05, 21.19], [-0.08, 4.9, 21.18], [-4.6, 3.22, 21.35], [-4.58, 0.6, 22.64], [-0.07, 2.26, 22.77], [-2.46, 0.4, 22.95], [-1.79, 2.32, 23.07], [-4.24, 3.06, 24.12], [-14.76, 4.9, 24.42], [-2.58, 3.13, 24.36], [-1.89, 4.62, 24.73], [-12.03, 2.1, 6.51], [-12.57, 0.65, 7.0], [-10.01, 2.17, 6.66], [-14.2, 0.27, 6.9], [-11.72, 4.99, 8.13], [-12.45, 3.12, 8.24], [-9.99, 4.89, 8.3], [-14.54, 3.2, 8.48], [-14.54, 0.57, 9.72], [-10.02, 2.27, 9.9], [-12.43, 0.45, 9.97], [-11.74, 2.39, 10.09], [-14.23, 2.89, 11.33], [-9.95, 4.82, 11.51], [-12.5, 3.0, 11.52], [-12.05, 4.69, 11.72], [-12.05, 2.06, 12.94], [-12.5, 0.37, 13.13], [-9.95, 2.19, 13.15], [-14.23, 0.26, 13.32], [-11.74, 5.0, 14.55], [-12.44, 3.07, 14.73], [-10.01, 4.89, 14.75], [-14.54, 3.2, 14.94], [-14.54, 0.57, 16.16], [-10.01, 2.26, 16.35], [-12.44, 0.44, 16.37], [-11.74, 2.37, 16.54], [-14.23, 2.89, 17.78], [-9.95, 4.82, 17.95], [-12.5, 3.0, 17.97], [-12.05, 4.69, 18.16], [-12.05, 2.06, 19.38], [-12.5, 0.37, 19.57], [-9.95, 2.19, 19.57], [-14.23, 0.26, 19.76], [-11.73, 5.0, 20.99], [-12.47, 3.08, 21.1], [-10.0, 4.89, 21.17], [-14.6, 3.2, 21.33], [-14.52, 0.59, 22.58], [-9.95, 2.28, 22.75], [-12.42, 0.48, 22.79], [-11.69, 2.34, 22.9], [-14.17, 2.99, 24.06], [-9.99, 4.86, 24.4], [-12.56, 3.21, 24.02], [-12.01, 4.67, 24.54], [-14.04, 3.19, 43.31], [-0.98, 4.26, 43.89], [-12.17, 0.16, 41.91], [-14.03, 1.52, 41.78], [-14.03, 2.82, 39.86], [-12.17, 4.18, 39.91], [-0.98, 0.18, 37.96], [-14.03, 1.52, 37.96], [-14.03, 2.81, 36.03], [-0.98, 4.15, 36.03], [-12.17, 0.18, 34.1], [-14.03, 1.52, 34.1], [-14.03, 2.81, 32.17], [-12.17, 4.15, 32.17], [-12.16, 0.06, 30.16], [-13.99, 1.5, 30.26], [-14.07, 2.61, 28.2], [-12.16, 3.92, 28.28], [-12.18, 0.04, 26.42], [-14.19, 1.13, 26.45], [-2.85, 3.19, 43.31], [-4.71, 4.26, 43.89], [-0.98, 0.16, 41.91], [-2.84, 1.52, 41.78], [-2.84, 2.82, 39.86], [-0.97, 4.18, 39.91], [-4.71, 0.18, 37.96], [-2.84, 1.52, 37.96], [-2.84, 2.81, 36.03], [-4.71, 4.15, 36.03], [-0.98, 0.18, 34.1], [-2.84, 1.52, 34.1], [-2.84, 2.81, 32.17], [-0.98, 4.15, 32.17], [-0.93, 0.21, 30.29], [-2.85, 1.54, 30.25], [-2.85, 3.0, 28.48], [-0.93, 4.14, 28.41], [-1.39, 0.04, 26.51], [-2.72, 1.91, 26.44], [-6.58, 3.19, 43.31], [-8.44, 4.26, 43.89], [-4.71, 0.16, 41.91], [-6.57, 1.52, 41.78], [-6.57, 2.82, 39.86], [-4.71, 4.18, 39.91], [-8.44, 0.18, 37.96], [-6.57, 1.52, 37.96], [-6.57, 2.81, 36.03], [-8.44, 4.15, 36.03], [-4.71, 0.18, 34.1], [-6.57, 1.52, 34.1], [-6.57, 2.81, 32.17], [-4.71, 4.15, 32.17], [-4.73, 0.25, 30.33], [-6.59, 1.57, 30.22], [-6.6, 2.99, 28.4], [-4.71, 4.39, 28.28], [-4.69, 0.98, 26.93], [-6.6, 1.98, 26.32], [-10.31, 3.19, 43.31], [-12.17, 4.26, 43.89], [-8.44, 0.16, 41.91], [-10.3, 1.52, 41.78], [-10.3, 2.82, 39.86], [-8.44, 4.18, 39.91], [-12.17, 0.18, 37.96], [-10.3, 1.52, 37.96], [-10.3, 2.81, 36.03], [-12.17, 4.15, 36.03], [-8.44, 0.18, 34.1], [-10.3, 1.52, 34.1], [-10.3, 2.81, 32.17], [-8.44, 4.15, 32.17], [-8.47, 0.18, 30.25], [-10.32, 1.5, 30.24], [-10.24, 2.64, 28.19], [-8.47, 4.2, 28.29], [-8.03, 0.19, 26.36], [-10.19, 1.23, 26.37]], "relaxed_positions_A": [[-7.05, 2.1, 6.51], [-7.6, 0.65, 7.0], [-5.03, 2.17, 6.66], [-9.23, 0.27, 6.9], [-6.75, 4.99, 8.13], [-7.47, 3.12, 8.24], [-5.02, 4.89, 8.3], [-9.57, 3.2, 8.48], [-9.57, 0.57, 9.72], [-5.04, 2.27, 9.9], [-7.46, 0.45, 9.97], [-6.77, 2.39, 10.09], [-9.25, 2.89, 11.33], [-4.98, 4.82, 11.51], [-7.53, 3.0, 11.52], [-7.08, 4.69, 11.72], [-7.08, 2.06, 12.94], [-7.53, 0.37, 13.13], [-4.98, 2.19, 13.15], [-9.25, 0.26, 13.32], [-6.77, 5.0, 14.55], [-7.46, 3.07, 14.73], [-5.04, 4.89, 14.75], [-9.57, 3.2, 14.94], [-9.57, 0.57, 16.16], [-5.04, 2.26, 16.35], [-7.46, 0.44, 16.37], [-6.77, 2.37, 16.54], [-9.25, 2.89, 17.78], [-4.98, 4.82, 17.95], [-7.53, 3.0, 17.97], [-7.08, 4.69, 18.16], [-7.08, 2.06, 19.38], [-7.52, 0.37, 19.58], [-4.98, 2.19, 19.58], [-9.25, 0.26, 19.76], [-6.76, 5.04, 21.02], [-7.43, 3.09, 21.16], [-5.03, 4.91, 21.2], [-9.54, 3.21, 21.33], [-9.55, 0.58, 22.59], [-4.98, 2.3, 22.8], [-7.49, 0.49, 22.85], [-6.71, 2.39, 23.01], [-9.2, 2.98, 24.11], [-5.12, 4.83, 24.38], [-7.57, 3.17, 24.25], [-7.15, 4.74, 24.68], [-2.08, 2.1, 6.51], [-2.63, 0.65, 7.0], [-0.06, 2.17, 6.66], [-4.25, 0.27, 6.9], [-1.77, 4.99, 8.13], [-2.5, 3.12, 8.24], [-0.04, 4.89, 8.3], [-4.6, 3.2, 8.48], [-4.59, 0.57, 9.72], [-0.07, 2.27, 9.9], [-2.48, 0.45, 9.97], [-1.79, 2.39, 10.09], [-4.28, 2.89, 11.33], [-0.0, 4.82, 11.51], [-2.55, 3.0, 11.52], [-2.1, 4.69, 11.72], [-2.1, 2.06, 12.94], [-2.55, 0.37, 13.13], [-0.0, 2.19, 13.15], [-4.28, 0.26, 13.32], [-1.79, 5.0, 14.55], [-2.49, 3.07, 14.73], [-0.06, 4.89, 14.75], [-4.59, 3.2, 14.94], [-4.59, 0.57, 16.16], [-0.06, 2.26, 16.35], [-2.49, 0.44, 16.37], [-1.79, 2.37, 16.54], [-4.28, 2.89, 17.78], [-0.0, 4.82, 17.95], [-2.55, 3.0, 17.97], [-2.1, 4.69, 18.16], [-2.1, 2.06, 19.38], [-2.55, 0.37, 19.59], [-0.02, 2.18, 19.57], [-4.28, 0.27, 19.77], [-1.81, 5.02, 21.04], [-2.47, 3.05, 21.2], [-0.08, 4.89, 21.19], [-4.6, 3.22, 21.35], [-4.57, 0.6, 22.64], [-0.07, 2.26, 22.78], [-2.46, 0.39, 22.95], [-1.78, 2.31, 23.08], [-4.23, 3.07, 24.12], [-14.76, 4.88, 24.42], [-2.57, 3.13, 24.37], [-1.89, 4.62, 24.74], [-12.03, 2.1, 6.51], [-12.57, 0.65, 7.0], [-10.01, 2.17, 6.66], [-14.2, 0.27, 6.9], [-11.72, 4.99, 8.13], [-12.45, 3.12, 8.24], [-9.99, 4.89, 8.3], [-14.54, 3.2, 8.48], [-14.54, 0.57, 9.72], [-10.02, 2.27, 9.9], [-12.43, 0.45, 9.97], [-11.74, 2.39, 10.09], [-14.23, 2.89, 11.33], [-9.95, 4.82, 11.51], [-12.5, 3.0, 11.52], [-12.05, 4.69, 11.72], [-12.05, 2.06, 12.94], [-12.5, 0.37, 13.13], [-9.95, 2.19, 13.15], [-14.23, 0.26, 13.32], [-11.74, 5.0, 14.55], [-12.44, 3.07, 14.73], [-10.01, 4.89, 14.75], [-14.54, 3.2, 14.94], [-14.54, 0.57, 16.16], [-10.01, 2.26, 16.35], [-12.44, 0.44, 16.37], [-11.74, 2.37, 16.54], [-14.23, 2.89, 17.78], [-9.95, 4.82, 17.95], [-12.5, 3.0, 17.97], [-12.05, 4.69, 18.16], [-12.05, 2.06, 19.38], [-12.5, 0.37, 19.57], [-9.95, 2.19, 19.58], [-14.23, 0.26, 19.76], [-11.74, 4.99, 20.99], [-12.48, 3.08, 21.12], [-10.0, 4.89, 21.18], [-14.6, 3.19, 21.33], [-14.51, 0.58, 22.58], [-9.95, 2.27, 22.76], [-12.42, 0.47, 22.8], [-11.69, 2.34, 22.91], [-14.16, 2.99, 24.06], [-9.98, 4.86, 24.41], [-12.55, 3.2, 24.05], [-12.0, 4.67, 24.55], [-14.04, 3.19, 43.34], [-0.98, 4.26, 43.92], [-12.17, 0.17, 41.94], [-14.03, 1.52, 41.82], [-14.03, 2.82, 39.89], [-12.17, 4.18, 39.94], [-0.98, 0.18, 37.99], [-14.03, 1.53, 37.99], [-14.03, 2.81, 36.06], [-0.98, 4.16, 36.06], [-12.17, 0.18, 34.13], [-14.03, 1.53, 34.13], [-14.03, 2.81, 32.2], [-12.17, 4.16, 32.2], [-12.16, 0.07, 30.18], [-13.99, 1.5, 30.29], [-14.07, 2.61, 28.23], [-12.17, 3.93, 28.31], [-12.18, 0.05, 26.44], [-14.19, 1.15, 26.47], [-2.85, 3.19, 43.34], [-4.71, 4.26, 43.92], [-0.98, 0.17, 41.94], [-2.84, 1.52, 41.82], [-2.84, 2.82, 39.89], [-0.98, 4.18, 39.94], [-4.71, 0.18, 37.99], [-2.84, 1.53, 37.99], [-2.84, 2.81, 36.06], [-4.71, 4.16, 36.06], [-0.98, 0.18, 34.13], [-2.84, 1.53, 34.13], [-2.84, 2.81, 32.2], [-0.98, 4.16, 32.2], [-0.93, 0.21, 30.31], [-2.85, 1.55, 30.28], [-2.84, 2.99, 28.5], [-0.93, 4.13, 28.44], [-1.39, 0.03, 26.53], [-2.73, 1.89, 26.46], [-6.58, 3.19, 43.34], [-8.44, 4.26, 43.92], [-4.71, 0.17, 41.94], [-6.57, 1.52, 41.82], [-6.57, 2.82, 39.89], [-4.71, 4.18, 39.94], [-8.44, 0.18, 37.99], [-6.57, 1.53, 37.99], [-6.57, 2.81, 36.06], [-8.44, 4.16, 36.06], [-4.71, 0.18, 34.13], [-6.57, 1.53, 34.13], [-6.57, 2.81, 32.2], [-4.71, 4.16, 32.2], [-4.73, 0.24, 30.36], [-6.59, 1.58, 30.25], [-6.61, 2.99, 28.43], [-4.71, 4.38, 28.32], [-4.7, 0.98, 26.98], [-6.59, 1.98, 26.34], [-10.31, 3.19, 43.34], [-12.17, 4.26, 43.92], [-8.44, 0.17, 41.94], [-10.3, 1.52, 41.82], [-10.3, 2.82, 39.89], [-8.44, 4.18, 39.94], [-12.17, 0.18, 37.99], [-10.3, 1.53, 37.99], [-10.3, 2.81, 36.06], [-12.17, 4.16, 36.06], [-8.44, 0.18, 34.13], [-10.3, 1.53, 34.13], [-10.3, 2.81, 32.2], [-8.44, 4.16, 32.2], [-8.47, 0.19, 30.27], [-10.33, 1.51, 30.27], [-10.24, 2.65, 28.23], [-8.48, 4.21, 28.32], [-8.03, 0.19, 26.37], [-10.2, 1.25, 26.4]], "largest_force_eV_per_A": 0.017}, "run_times": ["structure search with the learned potential PET-MAD and D3 (224 atoms): 400 s on 16 vCPUs (AMD EPYC).", "r²SCAN+rVV10 potentials and edges of a bulk crystal in our DFT code, 2 runs (2 to 16 atoms): 4 to 6 s each on 16 vCPUs (AMD EPYC).", "HSE06 band edges of a bulk crystal in our DFT code, 2 runs (2 to 16 atoms): 9 to 16 s each on 16 vCPUs (AMD EPYC, Intel Xeon).", "r²SCAN+rVV10 relaxation of a slab in our DFT code, 5 runs (80 to 224 atoms): 49 to 533 s each on 16 vCPUs (AMD EPYC, Intel Xeon).", "r²SCAN+rVV10 single point of a slab in our DFT code, 5 runs (80 to 224 atoms): 55 to 449 s each on 16 vCPUs (AMD EPYC, Intel Xeon)."]}